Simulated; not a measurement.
{"formula": "SrMg3GeN4", "space_group": "I4_1/a", "property": "elastic stiffness", "method": {"name": "r²SCAN, from the stresses under strains of about 1% with the atoms relaxed, at 0 K", "program": "dft", "known_error": "In our tests of r²SCAN on semiconductors and insulators without moments, the bulk modulus was typically 6% from the measured one (167 crystals), and the shear modulus 4%, mostly too high (57)."}, "notes": ["The constants are the independent ones, in Voigt's notation, with x along a and y in the plane of a and b.", "The first three moduli are a polycrystal's, as Hill's means of Reuss's and Voigt's bounds, and they give the sound speeds and the Debye temperature. The hydrostatic bulk modulus is a single crystal's, in the limit of zero pressure. The minimum conductivity is Cahill's estimate of what vibrations alone would carry in the same solid fully disordered, at high temperature, and isn't the crystal's.", "An elastically stable crystal can still have unstable vibrations.", "The remaining notes are on the crystal's structure and ground state.", "The gap in r²SCAN is typically 20 to 30% too narrow, by our tests."], "structure": {"origin_choice": 2, "cell": {"a": 11.748, "c": 13.62}, "sites": [["Sr", "16f", 0.2417, 0.0061, 0.3192], ["Mg", "16f", 0.0108, 0.3975, 0.8177], ["Mg", "16f", 0.0225, 0.4096, 0.5605], ["Mg", "16f", 0.0257, 0.4066, 0.0625], ["Ge", "16f", 0.0314, 0.4221, 0.3083], ["N", "16f", 0.056, 0.091, 0.4238], ["N", "16f", 0.0615, 0.0777, 0.1955], ["N", "16f", 0.0793, 0.0771, 0.6856], ["N", "16f", 0.087, 0.0839, 0.945]], "relaxed_in": "r²SCAN", "starting_structure": "a guess, made by putting other elements into another crystal's structure, and relaxing or resizing it with learned potentials"}, "values": {"bulk_modulus_GPa": 121, "shear_modulus_GPa": 72.9, "young_modulus_GPa": 182, "poisson_ratio": 0.25, "elastically_stable": true, "elastic_constants_GPa": {"C11": 203, "C12": 81.8, "C13": 72.1, "C33": 232, "C44": 69.6, "C66": 92.2, "C16": -3.4}, "density_g_per_cm3": 4.09, "hydrostatic_bulk_modulus_GPa": 121, "bulk_modulus_bounds_GPa": [121, 121], "shear_modulus_bounds_GPa": [72.2, 73.7], "universal_anisotropy_index": 0.1, "bulk_over_shear_modulus": 1.66, "young_moduli_along_x_y_z_GPa": [160, 160, 195], "linear_compressibilities_along_x_y_z_per_TPa": [2.88, 2.88, 2.53], "longitudinal_sound_speed_km_per_s": 7.31, "transverse_sound_speed_km_per_s": 4.22, "mean_sound_speed_km_per_s": 4.69, "debye_temperature_K": 593, "minimum_lattice_thermal_conductivity_W_per_m_K": 1.6}, "ground_state": {"method": "r²SCAN", "program": "dft", "energy_above_hull_meV_per_atom": 0, "magnetic_order": "none"}, "run_times": {"this_property": ["r²SCAN relaxation in a fixed cell for the elastic constants, 5 runs (72 atoms, 3×3×3 k-mesh): from 27 s (2 steps) to 2.5 min (5 steps) on 16 vCPUs (Intel Xeon), summing to 7.1 min."]}}